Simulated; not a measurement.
{"material": "I4/mmm MoSi₂(001) on I4/mmm Ca₄Sb₂O(001)", "family": "metals on semiconductors and insulators", "design": {"substrate": "Ca4Sb2O", "film": "MoSi2", "fit": 1}, "method": "One abrupt interface between two stoichiometric slabs in vacuum, at 0 K, with the film strained to the substrate. Indices are on the axes of each space group's standard setting. Each crystal was relaxed beforehand in r²SCAN+rVV10 in VASP. The learned potential PET-MAD ranked its faces and endings, and with D3 chose the arrangement, and but for magnetic metals and some other magnets set the film's thinning and inner displacements and each slab's far face, which DFT holds as they are. r²SCAN+rVV10 in our DFT code (PAW, 480 eV, dipole correction) relaxed up to 6 Å on each side of the interface, and the same atoms of each slab alone, for up to three pairs of endings. The values are those of the pair with the highest work of separation less the cost of its two cuts, which is the potential's less what the bare slabs gain in DFT. Band edges are those of the unstrained bulk crystals in HSE06, plus any spin–orbit shift from r²SCAN in VASP, lined up by the atoms' potentials in each slab's middle, and followed to the interface along any field there.", "check_against_measurements": {"summary": "The barriers were compared with published measurements on 249 pairs, whatever face was measured and with a pair's two barriers related by its measured gap, and were 0.45 eV off for electrons and 0.53 for holes (root mean square), with the largest misses on wide gaps. Their differences between two substrates under one metal beat predicting none, though for electrons only narrowly without the gaps of over 5 eV, but those between two metals on one substrate didn't: they were 0.44 eV off against 0.38, though 70% of those measured at 0.2 eV or more had the right sign. The works were compared with those of 62 pairs, mostly from liquid drops on ceramics or glass and then raised by 28% (the median by which the solid metals' calculated surface energies exceed their liquids' measured surface tensions), and were 0.76 J/m² too high on average, most of all on nitrides, SiC and diamond, and their differences were worse than predicting none (1.04 against 0.54 J/m²). The dipole is unchecked. Where two metals' barriers were calculated to differ by 0.65 eV or more, the measured difference was typically a third of that, so a ranking of metals is the calculation's, and may not hold in real contacts. The 25 electron barriers that were calculated at 0.6 eV or less, with 1.5 eV or more for holes, were 0.5 eV too low on average. About a fifth of the library was added after this comparison: most of its magnets, ordered alloys and semimetals, every crystal of over 24 atoms, and those with Pr, Nd or a noble gas. Eleven electron barriers with those metals, seven of them Cr's, were then 0.77 eV off, or 0.43 without Cr on BN, which was 2.2 eV too low. Three more were stopped unfinished.", "properties": {"electron barrier": {"bar": "missed, with an error in a change of substrate of 0.63 eV, against a bar of 0.40 and 1.31 for predicting no change", "least_change_taken_as_resolved": "0.65 eV"}, "hole barrier": {"bar": "missed, with an error in a change of substrate of 0.80 eV, against a bar of 0.40 and 1.71 for predicting no change", "least_change_taken_as_resolved": "0.8 eV"}}, "failed": {"a barrier's change between two metals on one substrate": "an error of 0.44 eV, against a bar of 0.40 and 0.38 for predicting no change", "work of separation": "an error in a change of 1.04 J/m², against a bar of 0.45 and 0.54 for predicting no change"}}, "known_limit": "Against measurements of liquid metals on crystals with a gap, this method's works of separation did worse than predicting no change. They are those of ideal, clean faces, and can be many times the measured ones, above all on diamond, SiC and nitrides. Our DFT code often warns that a k-mesh, which is shifted off Γ, lacks the crystal's symmetry. For 107 bulk crystals with that warning, the HSE06 gaps were within 0.1 eV of VASP's. Its effect on the slabs is untested.", "warnings": ["Nothing tests how far the two crystals would react in time, or whether this interface could be grown. Other faces, endings or oxygen contents can give very different values."], "substrate": {"formula": "Ca4Sb2O", "space_group": "I4/mmm", "lattice_lengths_A": [4.679, 4.679, 16.253], "face": "(001)", "cells_in_the_ending": 1, "outer_planes_before_relaxing": "Ca, Sb at 0.4 Å, Ca₂O at 2.7 Å", "on_the_relaxed_bare_face": "each element's outermost atom lies at a depth of 0.0 Å for Ca, 0.2 Å for Sb and 2.5 Å for O", "hse06_gap_eV": 1.36, "r2scan_rvv10_gap_without_spin_orbit_coupling_eV": 1.24, "spin_orbit_coupling_included": true, "bare_ionisation_energy_eV": 4.02, "bare_electron_affinity_eV": 2.66}, "film": {"formula": "MoSi2", "space_group": "I4/mmm", "lattice_lengths_A": [3.198, 3.198, 7.817], "face": "(001)", "cells_in_the_ending": 1, "outer_planes_before_relaxing": "Si, Mo at 1.3 Å, Si at 2.6 Å", "on_the_relaxed_bare_face": "each element's outermost atom lies at a depth of 0.0 Å for Si and 1.2 Å for Mo", "note": "The lattice lengths are the unstrained crystal's, and the bare levels the strained film's.", "bare_work_function_eV": 4.66}, "fit": "2 cells of MoSi₂(001) on 1 of Ca₄Sb₂O(001), with [1-10] along [010], in 21.9 Å² and 39 atoms; the film is strained by +3.5% and +3.5% in the plane and −0.5% along its normal", "values": {"electron_barrier_eV": 0.56, "hole_barrier_eV": 0.81, "work_of_separation_J_per_m2": 1.07, "shortest_distance_across_A": 3.11, "interface_dipole_eV": 1.44}, "standard_errors": {}, "definitions": {"electron_barrier_eV": "The substrate's conduction edge less the Fermi level.", "hole_barrier_eV": "The Fermi level less the substrate's valence edge.", "work_of_separation_J_per_m2": "The energy to part the interface into two relaxed slabs, with the film still strained.", "shortest_distance_across_A": "The shortest distance between an atom of the substrate and one of the film.", "interface_dipole_eV": "How far joining raises the film's levels against the substrate's, from where a common vacuum level puts them."}, "search": ["the learned potential PET-MAD, with D3's dispersion, relaxed 32 placings, and has a work of separation of 1.20 J/m² for this one", "Ca₄Sb₂O ends, before relaxing and in one cell of its face, in Ca, Sb at 0.4 Å, Ca₂O at 2.7 Å", "MoSi₂ ends, before relaxing and in one cell of its face, in Si, Mo at 1.3 Å, Si at 2.6 Å"], "other_endings": [], "bonding": "shortest distance across 3.11 Å (Si–Ca, the film's atom first); contacts within 1.17 times their covalent radii and 0.7 Å of both atoms' shortest: Si–Ca 18.3 per nm² at 3.11–3.12 Å, Mo–Ca 4.6 per nm² at 3.22 Å", "structure": {"cell_A": [[4.679, 0.0, 0.0], [0.0, 4.679, 0.0], [0.0, 0.0, 48.0]], "symbols": "Ca Sb Ca Ca O Sb Ca Ca Sb Ca Ca O Sb Ca Ca Sb Ca Ca O Sb Ca Si Mo Si Si Mo Si Si Mo Si Si Mo Si Si Mo Si Si Mo Si", "substrate_atoms": 21, "positions_from_the_learned_potential_A": [[0.0, 4.68, 7.41], [2.34, 2.34, 7.65], [2.34, 4.68, 9.94], [0.0, 2.34, 9.94], [4.68, 4.68, 9.88], [2.34, 2.34, 12.2], [4.68, 4.68, 12.63], [2.34, 2.34, 15.38], [4.68, 4.68, 15.8], [4.68, 2.34, 18.07], [2.34, 4.68, 18.07], [2.34, 2.34, 18.07], [4.68, 4.68, 20.33], [2.34, 2.34, 20.75], [0.0, 0.0, 23.51], [2.34, 2.34, 23.93], [2.34, 4.68, 26.14], [0.0, 2.34, 26.14], [0.0, 4.68, 26.14], [2.34, 2.34, 28.5], [0.0, 4.68, 28.6], [2.35, 0.01, 40.59], [2.35, 2.35, 39.41], [2.35, 0.01, 38.14], [2.35, 2.35, 36.86], [2.35, 0.01, 35.59], [2.35, 2.35, 34.31], [2.35, 0.01, 33.07], [2.34, 2.35, 31.75], [2.34, 0.01, 30.61], [0.01, 2.35, 40.59], [0.01, 0.01, 39.41], [0.01, 2.35, 38.14], [0.01, 0.01, 36.86], [0.01, 2.35, 35.59], [0.01, 0.01, 34.32], [0.01, 2.35, 33.07], [0.0, 0.01, 31.73], [0.01, 2.34, 30.61]], "relaxed_positions_A": [[0.0, 4.68, 7.41], [2.34, 2.34, 7.65], [2.34, 4.68, 9.94], [0.0, 2.34, 9.94], [4.68, 4.68, 9.88], [2.34, 2.34, 12.2], [4.68, 4.68, 12.63], [2.34, 2.34, 15.38], [4.68, 4.68, 15.8], [4.68, 2.34, 18.07], [2.34, 4.68, 18.07], [2.34, 2.34, 18.07], [4.68, 4.68, 20.33], [2.34, 2.34, 20.75], [0.0, 0.0, 23.51], [2.34, 2.34, 23.93], [2.34, 4.68, 26.14], [0.0, 2.34, 26.14], [-0.0, 4.68, 26.07], [2.34, 2.34, 28.43], [-0.0, 4.68, 28.77], [2.35, 0.0, 40.84], [2.35, 2.34, 39.66], [2.35, 0.01, 38.39], [2.35, 2.34, 37.11], [2.35, 0.0, 35.85], [2.35, 2.34, 34.56], [2.35, 0.0, 33.28], [2.35, 2.34, 32.01], [2.34, 0.0, 30.83], [0.01, 2.34, 40.84], [0.01, 0.0, 39.66], [0.01, 2.35, 38.39], [0.01, 0.0, 37.11], [0.01, 2.34, 35.85], [0.01, 0.0, 34.57], [0.01, 2.34, 33.28], [0.01, 0.0, 31.99], [0.01, 2.34, 30.83]], "largest_force_eV_per_A": 0.039}, "run_times": ["structure search with the learned potential PET-MAD and D3 (39 atoms): 87 s on 16 vCPUs (Intel Xeon).", "r²SCAN+rVV10 potentials and edges of a bulk crystal in our DFT code (7 atoms): 9 s on 16 vCPUs (AMD EPYC).", "HSE06 band edges of a bulk crystal in our DFT code (7 atoms): 9 s on 16 vCPUs (AMD EPYC).", "r²SCAN+rVV10 relaxation of a slab in our DFT code, 3 runs (18 to 39 atoms): 22 to 207 s each on 16 vCPUs (Intel Xeon).", "r²SCAN+rVV10 single point of a slab in our DFT code, 3 runs (18 to 39 atoms): 23 to 93 s each on 16 vCPUs (Intel Xeon)."]}